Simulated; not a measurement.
{"series": "Single impacts of an atom at 5 eV on a rearranged form of bare β-Si₃N₄(0001), along the normal, aimed at point 1 of an evenly scattered sequence", "what_changes": "the projectile", "about": "These values are gathered from the members' own records, and the series may have further members that aren't given here. A pair of members is compared in the methods that have both. The methods disagree on it if two put it in opposite orders, each by more than any stated margin, and it's otherwise too close to tell if one is within that margin. Signs are counted likewise. A percentage is null where the mean size is within the margin. Agreement between methods doesn't show that they're right.", "quantities": [{"quantity": "the share of its energy that the projectile takes away, in %", "methods_and_checks": ["Each value is from one trajectory of a neutral atom into a slab at rest, by Born–Oppenheimer dynamics in VASP in the functional that is named. It hasn't been checked against measurements. The periodic cells are small, which can change what leaves and the damage. Such cells were tested against much larger ones with Ar, on a learned potential. Where either cell lost an atom off its top, both lost as many in about 70%. The counts of broken bonds differed by 28% of their mean. Bonds are judged by distance."], "members": [{"member": "H", "note": "In r²SCAN: The H is reflected, and keeps 4.50 eV (90.0% of its energy). Nothing else leaves within 87 fs. No bond is left broken or new. Its own record lists a doubt.", "r²SCAN": 90.0, "PBEsol": 90.9, "RPBE": 91.1}, {"member": "O", "note": "In r²SCAN: The O stays, and once relaxed lies level with the host's top, bonded to 2 Si and 1 N (1.47 to 2.20 Å). Nothing leaves within 241 fs. Once relaxed, atoms of the slab that have moved by over 1 Å: none. The furthest move is 0.62 Å. Bonds between its remaining atoms that are broken: 1 Si–N. New ones: none. Its own record lists a doubt.", "r²SCAN": 0.0}, {"member": "Cl", "note": "In r²SCAN: The Cl stays, and once relaxed lies 1.2 Å above the host's top, bonded to 1 Si (2.04 Å). Nothing leaves within 257 fs. Once relaxed, the slab's remaining atoms are within 0.4 Å of their places, and no bond between them is broken or new. Its own record lists a doubt.", "r²SCAN": 0.0, "PBEsol": 0.0, "RPBE": 0.0}], "agreement": {"margin": 1.0, "all methods": {"on_each_member's_sign": {"agree": 1, "disagree": 0, "too_close_to_tell": 1}, "on_each_pair's_order": {"agree": 1, "disagree": 0}}, "PBEsol against r²SCAN": {"on_each_member's_sign": {"agree": 1, "disagree": 0, "too_close_to_tell": 1}, "on_each_pair's_order": {"agree": 1, "disagree": 0}, "mean_difference": 0.45, "mean_absolute_difference_as_percent_of_the_mean_size": 1.0, "mean_absolute_difference_in_changes_between_members_as_percent_of_their_mean_size": 1.0}, "RPBE against r²SCAN": {"on_each_member's_sign": {"agree": 1, "disagree": 0, "too_close_to_tell": 1}, "on_each_pair's_order": {"agree": 1, "disagree": 0}, "mean_difference": 0.55, "mean_absolute_difference_as_percent_of_the_mean_size": 1.2, "mean_absolute_difference_in_changes_between_members_as_percent_of_their_mean_size": 1.2}}}, {"quantity": "the projectile's greatest depth beneath the host's highest atom, in Å", "methods_and_checks": ["Each value is from one trajectory of a neutral atom into a slab at rest, by Born–Oppenheimer dynamics in VASP in the functional that is named. It hasn't been checked against measurements."], "members": [{"member": "H", "note": "Its own record lists a doubt.", "r²SCAN": 0.92, "PBEsol": 0.95, "RPBE": 1.0}, {"member": "O", "note": "Its own record lists a doubt.", "r²SCAN": 0.61}, {"member": "Cl", "note": "Its own record lists a doubt.", "r²SCAN": 0.2, "PBEsol": 0.25, "RPBE": 0.27}], "agreement": {"margin": 0.1, "all methods": {"on_each_member's_sign": {"agree": 2, "disagree": 0}, "on_each_pair's_order": {"agree": 1, "disagree": 0}}, "PBEsol against r²SCAN": {"on_each_member's_sign": {"agree": 2, "disagree": 0}, "on_each_pair's_order": {"agree": 1, "disagree": 0}, "mean_difference": 0.04, "mean_absolute_difference_as_percent_of_the_mean_size": 7.1, "mean_absolute_difference_in_changes_between_members_as_percent_of_their_mean_size": 2.8}, "RPBE against r²SCAN": {"on_each_member's_sign": {"agree": 2, "disagree": 0}, "on_each_pair's_order": {"agree": 1, "disagree": 0}, "mean_difference": 0.075, "mean_absolute_difference_as_percent_of_the_mean_size": 13.4, "mean_absolute_difference_in_changes_between_members_as_percent_of_their_mean_size": 1.4}}}, {"quantity": "the greatest kinetic energy of any of the slab's atoms, in eV", "methods_and_checks": ["Each value is from one trajectory of a neutral atom into a slab at rest, by Born–Oppenheimer dynamics in VASP in the functional that is named. It hasn't been checked against measurements."], "members": [{"member": "H", "note": "Its own record lists a doubt.", "r²SCAN": 0.21, "PBEsol": 0.23, "RPBE": 0.2}, {"member": "O", "note": "Its own record lists a doubt.", "r²SCAN": 2.39}, {"member": "Cl", "note": "Its own record lists a doubt.", "r²SCAN": 0.71, "PBEsol": 0.89, "RPBE": 0.62}], "agreement": {"margin": 0.2, "all methods": {"on_each_member's_sign": {"agree": 1, "disagree": 0, "too_close_to_tell": 1}, "on_each_pair's_order": {"agree": 1, "disagree": 0}}, "PBEsol against r²SCAN": {"on_each_member's_sign": {"agree": 2, "disagree": 0}, "on_each_pair's_order": {"agree": 1, "disagree": 0}, "mean_difference": 0.1, "mean_absolute_difference_as_percent_of_the_mean_size": 21.7, "mean_absolute_difference_in_changes_between_members_as_percent_of_their_mean_size": 32.0}, "RPBE against r²SCAN": {"on_each_member's_sign": {"agree": 1, "disagree": 0, "too_close_to_tell": 1}, "on_each_pair's_order": {"agree": 1, "disagree": 0}, "mean_difference": -0.05, "mean_absolute_difference_as_percent_of_the_mean_size": 10.9, "mean_absolute_difference_in_changes_between_members_as_percent_of_their_mean_size": 16.0}}}, {"quantity": "the potential energy at the step with the greatest force on the projectile, in eV", "methods_and_checks": ["Single points in VASP on structures from one r²SCAN trajectory for each member, counted from the slab at rest and the projectile far away. All the methods share those structures, and what an impact leaves is partly chance, so their agreement doesn't make a jump between members a trend. No such energy has been checked against a measurement."], "members": [{"member": "H", "note": "Its own record lists a doubt.", "r²SCAN": 4.15, "r²SCAN+rVV10": 4.12, "PBEsol": 4.0, "RPBE": 4.33}, {"member": "O", "note": "Its own record lists a doubt.", "r²SCAN": 3.49, "r²SCAN+rVV10": 3.39, "PBEsol": 2.7, "RPBE": 3.89}, {"member": "Cl", "note": "Its own record lists a doubt.", "r²SCAN": 2.92, "r²SCAN+rVV10": 2.73, "PBEsol": 2.4, "RPBE": 3.47}], "agreement": {"margin": 0.2, "all methods": {"on_each_member's_sign": {"agree": 3, "disagree": 0}, "on_each_pair's_order": {"agree": 3, "disagree": 0}}, "r²SCAN+rVV10 against r²SCAN": {"on_each_member's_sign": {"agree": 3, "disagree": 0}, "on_each_pair's_order": {"agree": 3, "disagree": 0}, "mean_difference": -0.107, "mean_absolute_difference_as_percent_of_the_mean_size": 3.0, "mean_absolute_difference_in_changes_between_members_as_percent_of_their_mean_size": 13.0}, "PBEsol against r²SCAN": {"on_each_member's_sign": {"agree": 3, "disagree": 0}, "on_each_pair's_order": {"agree": 3, "disagree": 0}, "mean_difference": -0.487, "mean_absolute_difference_as_percent_of_the_mean_size": 13.8, "mean_absolute_difference_in_changes_between_members_as_percent_of_their_mean_size": 52.0}, "RPBE against r²SCAN": {"on_each_member's_sign": {"agree": 3, "disagree": 0}, "on_each_pair's_order": {"agree": 3, "disagree": 0}, "mean_difference": 0.377, "mean_absolute_difference_as_percent_of_the_mean_size": 10.7, "mean_absolute_difference_in_changes_between_members_as_percent_of_their_mean_size": 30.1}}}, {"quantity": "the lasting energy of the relaxed slab and of all that left it, in eV", "methods_and_checks": ["Single points in VASP on structures from one r²SCAN trajectory for each member, counted from the slab at rest and the projectile far away. All the methods share those structures, and what an impact leaves is partly chance, so their agreement doesn't make a jump between members a trend. No such energy has been checked against a measurement. The periodic cells are small, which can change what leaves and the damage. Such cells were tested against much larger ones with Ar, on a learned potential. Where either cell lost an atom off its top, both lost as many in about 70%. The counts of broken bonds differed by 28% of their mean. Bonds are judged by distance."], "members": [{"member": "H", "note": "No bond is left broken or new. Its own record lists a doubt."}, {"member": "O", "note": "Its own record lists a doubt.", "r²SCAN": -3.12, "r²SCAN+rVV10": -3.2, "PBEsol": -3.81, "RPBE": -2.88}, {"member": "Cl", "note": "Its own record lists a doubt.", "r²SCAN": -3.3, "r²SCAN+rVV10": -3.42, "PBEsol": -3.29, "RPBE": -2.81}], "agreement": {"margin": 0.3, "all methods": {"on_each_member's_sign": {"agree": 2, "disagree": 0}, "on_each_pair's_order": {"agree": 0, "disagree": 0, "too_close_to_tell": 1}}, "r²SCAN+rVV10 against r²SCAN": {"on_each_member's_sign": {"agree": 2, "disagree": 0}, "on_each_pair's_order": {"agree": 0, "disagree": 0, "too_close_to_tell": 1}, "mean_difference": -0.1, "mean_absolute_difference_as_percent_of_the_mean_size": 3.1, "mean_absolute_difference_in_changes_between_members_as_percent_of_their_mean_size": null}, "PBEsol against r²SCAN": {"on_each_member's_sign": {"agree": 2, "disagree": 0}, "on_each_pair's_order": {"agree": 0, "disagree": 0, "too_close_to_tell": 1}, "mean_difference": -0.34, "mean_absolute_difference_as_percent_of_the_mean_size": 10.9, "mean_absolute_difference_in_changes_between_members_as_percent_of_their_mean_size": null}, "RPBE against r²SCAN": {"on_each_member's_sign": {"agree": 2, "disagree": 0}, "on_each_pair's_order": {"agree": 0, "disagree": 0, "too_close_to_tell": 1}, "mean_difference": 0.365, "mean_absolute_difference_as_percent_of_the_mean_size": 11.4, "mean_absolute_difference_in_changes_between_members_as_percent_of_their_mean_size": null}}}]}